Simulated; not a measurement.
{"series": "Adsorption of F on GaN(0001)", "what_changes": "how the surface is ended", "about": "These values are gathered from the members' own records, and the series may have further members that aren't given here. A pair of members is compared in the methods that have both. The methods disagree on it if two put it in opposite orders, each by more than any stated margin, and it's otherwise too close to tell if one is within that margin. Signs are counted likewise. A percentage is null where the mean size is within the margin. Agreement between methods doesn't show that they're right.", "quantities": [{"quantity": "adsorption energy, in eV", "methods_and_checks": ["Plane-wave PAW DFT, with one adsorbate in a periodic slab's cell. A learned potential proposed the poses, r²SCAN+rVV10 relaxed the best, and the other functionals took its lowest structure, which they relaxed again on metals and left as it was elsewhere, so another form may be lower in them. Each value is for the lowest structure found in which the adsorbate stays whole, counted from the clean slab and the free adsorbate, and is negative for binding. A member that reacted in every start, or in effect in its lowest structure, is missing. Reactions weren't searched for and no barrier was calculated, so a member with no remark on a lower product may be only metastable too. Members can also differ in their cell, as each one's coverage shows, and unlike surfaces in their slab's thickness and in how fully they're ended."], "members": [{"member": "GaN(0001), with three Cl for every four top Ga atoms", "note": "1.0 per nm²; F bonded to the surface's Ga at 1.78 Å; the search also met a lower product of a reaction, at -2.63 eV in r²SCAN+rVV10; its class is unchecked against measurements", "r²SCAN+rVV10": -2.53, "rev-vdW-DF2": -2.75, "RPBE-D3": -2.39, "HSE06-D3": -2.08, "ωB97M-V": -1.98}, {"member": "GaN(0001), with three F for every four top Ga atoms", "note": "1.0 per nm²; F bonded to the surface's Ga at 2.01 Å, with 1 Ga–F bond of the slab opened; this state may have a partly filled band, so its energy may depend more than usual on the coverage; its class is unchecked against measurements; its own record has a doubt", "r²SCAN+rVV10": -2.89, "rev-vdW-DF2": -3.09, "RPBE-D3": -2.52, "HSE06-D3": -1.77}, {"member": "GaN(0001), with H on three in four of the top Ga atoms", "note": "1.0 per nm²; F bonded to the surface's Ga at 1.76 Å; this state may have a partly filled band, so its energy may depend more than usual on the coverage; the search also met a lower product of a reaction, at -3.47 eV in r²SCAN+rVV10; its class is unchecked against measurements; its own record has a doubt", "r²SCAN+rVV10": -3.03, "rev-vdW-DF2": -3.36, "RPBE-D3": -3.05, "HSE06-D3": -2.21}, {"member": "GaN(0001), with NH₂ on three in four of the top Ga atoms and NH₃ on the rest", "note": "1.0 per nm²; hydrogen-bonded; the search also met a lower product of a reaction, at -2.15 eV in r²SCAN+rVV10; its class is unchecked against measurements", "r²SCAN+rVV10": -2.11, "rev-vdW-DF2": -2.33, "RPBE-D3": -2.07, "HSE06-D3": -1.82, "ωB97M-V": -1.67}, {"member": "GaN(0001), with OH on three in four of the top Ga atoms and H₂O on the rest", "note": "1.0 per nm²; F bonded to the surface's Ga at 1.88 Å, hydrogen-bonded, with 1 Ga–N bond of the slab opened; counted from a metastable form of the clean slab; its class is unchecked against measurements", "r²SCAN+rVV10": -1.99, "rev-vdW-DF2": -1.98, "RPBE-D3": -1.47, "HSE06-D3": -1.5, "ωB97M-V": -1.53}], "agreement": {"margin": 0.05, "all methods": {"on_each_member's_sign": {"agree": 5, "disagree": 0}, "on_each_pair's_order": {"agree": 8, "disagree": 1, "too_close_to_tell": 1}}, "rev-vdW-DF2 against r²SCAN+rVV10": {"on_each_member's_sign": {"agree": 5, "disagree": 0}, "on_each_pair's_order": {"agree": 10, "disagree": 0}, "mean_difference": -0.192, "mean_absolute_difference_as_percent_of_the_mean_size": 7.8, "mean_absolute_difference_in_changes_between_members_as_percent_of_their_mean_size": 24.5}, "RPBE-D3 against r²SCAN+rVV10": {"on_each_member's_sign": {"agree": 5, "disagree": 0}, "on_each_pair's_order": {"agree": 10, "disagree": 0}, "mean_difference": 0.21, "mean_absolute_difference_as_percent_of_the_mean_size": 8.7, "mean_absolute_difference_in_changes_between_members_as_percent_of_their_mean_size": 49.3}, "HSE06-D3 against r²SCAN+rVV10": {"on_each_member's_sign": {"agree": 5, "disagree": 0}, "on_each_pair's_order": {"agree": 8, "disagree": 1, "too_close_to_tell": 1}, "mean_difference": 0.634, "mean_absolute_difference_as_percent_of_the_mean_size": 25.3, "mean_absolute_difference_in_changes_between_members_as_percent_of_their_mean_size": 71.0}, "ωB97M-V against r²SCAN+rVV10": {"on_each_member's_sign": {"agree": 3, "disagree": 0}, "on_each_pair's_order": {"agree": 3, "disagree": 0}, "mean_difference": 0.483, "mean_absolute_difference_as_percent_of_the_mean_size": 21.9, "mean_absolute_difference_in_changes_between_members_as_percent_of_their_mean_size": 20.4}}}]}